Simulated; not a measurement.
{"film": "amorphous InGaZnO₄ (cooled at 3 K/ps)", "defect": "an oxygen vacancy", "series": "Oxygen vacancies in amorphous InGaZnO₄ (cooled at 3 K/ps), from site to site", "method": "Plane-wave PAW DFT in our DFT code, at the one k-point (¼, ¼, ¼) and at the film's own fixed lattice. r²SCAN found the structures, with the middle of a smooth cutoff at 330 eV in the searches and then at 540 eV. HSE06, DD-PBE0 and HISS are single points at those structures, at 510 eV. DD-PBE0 has 1/ε∞ = 0.275 of exact exchange, by the film's calculated ε∞, and HISS is a double range-separated hybrid. An even number of electrons was relaxed without spin, and then tested for a lower magnetic state in r²SCAN, but in the hybrids only at saddles with a narrow gap. \"HSE06, relaxed\" is no single point, but has each structure converged again in HSE06. At each charge DFT relaxed starting structures about the site, and for a full shell that stayed there a learned potential proposed more. The lowest form at the site was taken, which needn't be the lowest in the cell. Where hops were searched, it then settled, step by step, into any lower minimum that it reaches with its electrons kept, either over less than 0.2 eV or, if that minimum is no hop away, by a way no higher than its lowest hop. Values are for the settled form unless they say otherwise. A vacancy lies at that O site of the perfect film which is left over when all O are matched to those by the least movement, so it can move while trapped electrons stay on some of the same metals. An ionised one often settles at another site, and its main level then includes that move. Annealing, which wasn't done, would let an ionised one find lower sites and the glass close up further about it, and so raise its levels. A hop moves an O or H by over 1.5 Å to another site, or changes what an H is bonded to. It keeps any trapped electrons at every minimum and saddle on its way, and in r²SCAN has a barrier back of at least 0.15 eV. Its barrier is r²SCAN's highest saddle over the start, with no zero-point energy or correction for images. Where it has several, those within 0.1 eV of that one were tested too, and some lower ones, as where its prefactor is large. Its rate adds the waiting time over any of them that lengthens the wait by a quarter or more in some method. An untested one may still be the slowest. A rate is along that one way, and counts no time in any minimum but the start. A hop's end may fall further. A single hop may be undone, so these aren't the activation energies of diffusion. Climbing-image nudged elastic bands (NEBs) ran towards the likeliest neighbouring minima. A saddle was sought at each hump, and any that converged was relaxed down both sides, until saddles, or NEBs with no hump, joined the two ends, or a few rounds had run. The lowest hops found are given, with each sort of end in turn. Rates are from harmonic transition-state theory with quantum modes and no thermal expansion, times Skodje and Truhlar's tunnelling factor for a parabolic barrier. A prefactor is one saddle's rate divided by exp(−barrier/kT), so it includes the zero-point energy, which the barrier leaves out. Every method's rate has r²SCAN's prefactor, in which any other mode within 15 cm⁻¹ of zero counts as 15. The modes are the whole cell's, at the lower cutoff. Structures and charges are r²SCAN's. In, Ga and Zn count as bonded to O within 2.65, 2.35 and 2.5 Å, and to H within 2.45, 2.2 and 2.25. A bond to O is broken or made if it passes that by 0.15 Å on both sides. Coordinates are in Å from the O, the vacant site, the H or the middle of two H.", "film's_making": "The film is modelled by 8 cubic, periodic and stoichiometric cells of 168 atoms, with no surface and no hydrogen of their own. A learned potential cooled each from a melt, at 3 K/ps from 1,900 to 700 K, at no pressure. r²SCAN relaxed the cells to zero pressure, though a cube keeps a shear stress of about 1 GPa, and aged them: it put a vacancy (neutral, and +2) or a proton at each O, or a hydride beside each metal atom, relaxed, undid that and relaxed again, and kept any form that was over 0.04 eV lower with no O–O or metal–metal bond. A wider search can still find lower ones. A sputtered or ALD film isn't made so, and its structure may differ.", "known_errors": "At 34 sites r²SCAN's search was repeated with twice the effort and another seed. Of their 50 lowest barriers, 37 stayed within 0.05 eV. The rest moved by a median of 24%, and three several-fold, mostly as the defect began in another form. At the full cutoff and with opposite finite differences, 12 hops' r²SCAN prefactors moved by 0.08 of a decade (root mean square; 20%), but the harmonic approximation itself wasn't tested. Converged again in cells eight times as large, in r²SCAN at the lower cutoff, 61 barriers moved by 0.10 eV (root mean square; 12% of their mean), and most where the defect rearranges the film widely. Nine more had saddles whose filled level lay over r²SCAN's conduction edge or within 0.3 eV of it, and at least four of those ionised. Even with their electrons kept at the defect, the nine fell by 25% on average (17% in HSE06 at those structures), and two by over 75%. At the same structures, 31 r²SCAN barriers differed in VASP by 0.05 eV (root mean square; 6%). Against the RPA at the same structures, 36 barriers of defects with H were on average 12% lower in r²SCAN, and 7 to 8% in HSE06 and DD-PBE0, while HISS's scattered by 12%. For 24 of bare vacancies, the root mean square difference was 5% in HSE06 and DD-PBE0, 10% in r²SCAN and 14% in HISS. ", "lab_check": "We found no measured barrier or rate that is known to be this defect's, so these values are unchecked. Models of films' anneals and transistors' drift that were built on like calculations have missed their tests against measurements.", "cell": {"atoms": "In24 Ga24 Zn24 O96", "side_Å": 12.8, "film's_density_g/cm³": 5.88}, "site": "cell 8, site 156 (In3Zn), an O that was chosen at random, apart from its cell's others", "charges": [{"charge": "+2", "start": {"vacant_O_site_in_the_perfect_film,_which_isn't_the_chosen_one": {"its_metals_(and_how_many_O_each_has)": "Ga at 2.01 Å (6 O), Ga at 2.02 Å (5 O), In at 2.15 Å (5 O), In at 2.34 Å (6 O)", "Bader_charge_e": -1.32, "electron's_potential_energy_over_the_mean_at_O_eV": 0.19}}, "search": "19 relaxations at neighbouring places, 34 NEBs and 32 saddles", "hops": [{"hop": "the vacancy moves", "saddles_on_the_way": 1, "at_the_highest": "a rearrangement on the way", "film's_change": {"furthest_move": "O by 2.70 Å", "move_over_0.5_Å": "5 O, 2 Zn and 1 In", "bonds_broken": "3 In–O, 2 Ga–O and 4 Zn–O", "bonds_made": "2 In–O, 2 Ga–O and 2 Zn–O"}, "saddle": {"its_unstable_mode_moves_most": "O", "moving_O's_metals": "Zn at 1.97 Å (4 O), Zn at 1.99 Å (4 O), In at 2.14 Å (5 O)", "atoms_within_3.5_Å_of_the_moving_O_xyz": "O 0.00 0.00 0.00; Zn -0.05 -0.28 1.95; Zn -0.05 -1.70 -1.02; In -0.77 1.02 -1.72; Ga 2.32 1.17 -0.25; O 1.25 1.64 -1.90; Zn -2.76 -0.17 0.55; O -0.03 -0.72 -2.81; O -1.88 -1.04 2.10; O -2.63 1.36 -0.68; O 2.86 -0.34 -1.11; O 1.16 -1.86 2.24; O 2.79 0.99 1.58; O 1.38 -2.95 -0.84; O 0.26 1.26 3.13; O -1.56 -2.96 -0.73", "imaginary_wavenumber_cm⁻¹": 111}, "end": {"metals_about_the_emptied_site": "In2Ga"}, "end_over_the_start_eV": {"r²SCAN": -0.07, "HSE06": 0.0, "DD-PBE0": 0.0, "HISS": 0.04, "HSE06, relaxed": -0.01}, "barrier_eV": {"r²SCAN": 0.61, "HSE06": 0.74, "DD-PBE0": 0.76, "HISS": 0.93, "HSE06, relaxed": 0.73}, "barrier's_range_across_methods": {"eV": 0.32, "percent_of_their_mean": 42}, "zero-point_change_eV": -0.05, "rates": {"100 °C": {"prefactor_THz": 10.0, "log10_of_the_rate_per_second": {"r²SCAN": 4.8, "HSE06": 3.0, "DD-PBE0": 2.7, "HISS": 0.5, "HSE06, relaxed": 3.1}, "range_in_decades": 4.3}, "250 °C": {"prefactor_THz": 8.3, "log10_of_the_rate_per_second": {"r²SCAN": 7.0, "HSE06": 5.8, "DD-PBE0": 5.6, "HISS": 4.0, "HSE06, relaxed": 5.8}, "range_in_decades": 3.1}, "400 °C": {"prefactor_THz": 7.6, "log10_of_the_rate_per_second": {"r²SCAN": 8.3, "HSE06": 7.3, "DD-PBE0": 7.2, "HISS": 5.9, "HSE06, relaxed": 7.4}, "range_in_decades": 2.4}}}, {"hop": "the vacancy moves", "saddles_on_the_way": 1, "film's_change": {"furthest_move": "O by 2.80 Å", "move_over_0.5_Å": "6 O, 1 Zn and 2 In", "bonds_broken": "4 In–O, 2 Ga–O and 4 Zn–O", "bonds_made": "3 In–O, 2 Ga–O and 2 Zn–O"}, "saddle": {"its_unstable_mode_moves_most": "O", "moving_O's_metals": "Zn at 1.96 Å (4 O), In at 2.04 Å (5 O), In at 2.17 Å (6 O)", "atoms_within_3.5_Å_of_the_moving_O_xyz": "O 0.00 0.00 0.00; Zn 1.58 0.17 -1.15; In -0.06 1.45 1.43; In -0.79 -1.90 -0.70; O 0.98 -1.45 -1.96; O -2.71 0.87 -0.99; O -1.84 0.85 2.31; O 2.05 1.93 1.30; In -1.42 0.93 -2.61; O 3.07 -0.51 0.12; O 2.00 1.98 -1.72; O -1.92 -1.18 -2.44; Ga 2.55 -1.95 1.03; O -2.87 -1.74 0.33; O -0.67 -3.26 0.98", "imaginary_wavenumber_cm⁻¹": 82}, "end": {"metals_about_the_emptied_site": "In2Zn2"}, "end_over_the_start_eV": {"r²SCAN": -0.06, "HSE06": 0.09, "DD-PBE0": 0.12, "HISS": 0.32}, "barrier_eV": {"r²SCAN": 0.75, "HSE06": 0.88, "DD-PBE0": 0.9, "HISS": 1.03, "HSE06, relaxed": 0.87}, "barrier's_range_across_methods": {"eV": 0.28, "percent_of_their_mean": 31}, "zero-point_change_eV": -0.04, "rates": {"100 °C": {"prefactor_THz": 24.0, "log10_of_the_rate_per_second": {"r²SCAN": 3.2, "HSE06": 1.4, "DD-PBE0": 1.2, "HISS": -0.5, "HSE06, relaxed": 1.6}, "range_in_decades": 3.7}, "250 °C": {"prefactor_THz": 21.0, "log10_of_the_rate_per_second": {"r²SCAN": 6.1, "HSE06": 4.8, "DD-PBE0": 4.6, "HISS": 3.4, "HSE06, relaxed": 4.9}, "range_in_decades": 2.7}, "400 °C": {"prefactor_THz": 21.0, "log10_of_the_rate_per_second": {"r²SCAN": 7.7, "HSE06": 6.7, "DD-PBE0": 6.5, "HISS": 5.6, "HSE06, relaxed": 6.8}, "range_in_decades": 2.1}}, "notes": ["At the end, relaxing in HSE06 led to another structure, with a move of 0.6 Å, so that has no value."]}, {"hop": "the vacancy moves", "saddles_on_the_way": 1, "film's_change": {"furthest_move": "O by 2.16 Å", "move_over_0.5_Å": "4 O and 1 In", "bonds_broken": "3 In–O, 3 Ga–O and 2 Zn–O", "bonds_made": "1 In–O, 1 Ga–O and 1 Zn–O"}, "saddle": {"its_unstable_mode_moves_most": "O", "moving_O's_metals": "Ga at 1.81 Å (4 O), In at 2.13 Å (5 O), Zn at 2.43 Å (6 O)", "atoms_within_3.5_Å_of_the_moving_O_xyz": "O 0.00 0.00 0.00; Ga 0.85 1.59 -0.10; In -1.44 -0.30 1.54; Zn 1.16 -2.09 0.42; Ga 0.02 -0.63 -2.56; O 1.14 -1.80 -1.60; O -1.20 -2.27 0.74; O -2.08 1.65 1.21; O 2.11 1.43 -1.49; O 1.85 2.05 1.32; O -0.17 3.06 -0.62; Ga -1.99 -2.45 -0.91; O -0.34 1.16 -3.06; In -2.14 2.42 -0.86; O -1.61 -1.50 -2.52", "imaginary_wavenumber_cm⁻¹": 112}, "end": {"metals_about_the_emptied_site": "In2GaZn"}, "end_over_the_start_eV": {"r²SCAN": 0.56, "HSE06": 0.56, "DD-PBE0": 0.56, "HISS": 0.54, "HSE06, relaxed": 0.56}, "barrier_eV": {"r²SCAN": 0.98, "HSE06": 0.94, "DD-PBE0": 0.94, "HISS": 0.91, "HSE06, relaxed": 0.94}, "barrier's_range_across_methods": {"eV": 0.07, "percent_of_their_mean": 7}, "zero-point_change_eV": 0.01, "rates": {"100 °C": {"prefactor_THz": 6.5, "log10_of_the_rate_per_second": {"r²SCAN": -0.4, "HSE06": 0.1, "DD-PBE0": 0.1, "HISS": 0.5, "HSE06, relaxed": 0.1}, "range_in_decades": 0.9}, "250 °C": {"prefactor_THz": 7.3, "log10_of_the_rate_per_second": {"r²SCAN": 3.4, "HSE06": 3.8, "DD-PBE0": 3.8, "HISS": 4.1, "HSE06, relaxed": 3.8}, "range_in_decades": 0.6}, "400 °C": {"prefactor_THz": 7.7, "log10_of_the_rate_per_second": {"r²SCAN": 5.6, "HSE06": 5.8, "DD-PBE0": 5.8, "HISS": 6.1, "HSE06, relaxed": 5.8}, "range_in_decades": 0.5}}}]}, {"charge": "0", "start": {"vacant_O_site_in_the_perfect_film": {"its_metals_(and_how_many_O_each_has)": "Zn at 1.97 Å (4 O), In at 2.10 Å (6 O), In at 2.27 Å (5 O), In at 2.45 Å (6 O)", "Bader_charge_e": -1.29, "electron's_potential_energy_over_the_mean_at_O_eV": 0.24}, "trapped_electrons": {"of_the_highest_filled_level": "In with 5 O has 23% (and gains 0.69 e), Zn with 3 O has 16% (and gains 0.32 e)", "closest_of_those_metals": "In–Zn at 3.09 Å, against 3.61 in the perfect film"}}, "search": "13 relaxations at neighbouring places, 13 NEBs and 15 saddles", "ionising": "It can give electrons to the conduction band. In r²SCAN the lowest such way found has its top 0.22 eV over the start. That is only an upper bound, and has no rate, since the band lies well over its true edge at this k-point. That way is lower than any hop that was found at this charge, so in r²SCAN it would probably ionise first.", "hops": [{"hop": "the vacancy moves", "saddles_on_the_way": 1, "film's_change": {"furthest_move": "O by 2.55 Å", "move_over_0.5_Å": "3 O", "bonds_broken": "1 In–O, 1 Ga–O and 1 Zn–O", "bonds_made": "2 In–O and 1 Zn–O"}, "saddle": {"its_unstable_mode_moves_most": "O", "moving_O's_metals": "Ga at 1.85 Å (4 O), In at 2.04 Å (5 O), In at 2.42 Å (6 O)", "atoms_within_3.5_Å_of_the_moving_O_xyz": "O 0.00 0.00 0.00; Ga 0.48 1.16 1.35; In 0.26 -0.51 -1.96; In -2.31 0.69 -0.02; O -1.89 -1.12 -1.48; O -1.21 1.96 1.39; O 1.59 2.32 0.36; In 2.38 -1.43 0.80; O -2.48 -0.83 1.43; Zn -2.01 -2.26 0.19; O 1.07 0.57 3.03; O 2.52 -0.20 -2.11; O -0.41 -3.24 0.50; Zn 0.24 3.43 -0.52", "imaginary_wavenumber_cm⁻¹": 201}, "end": {"trapped_electrons": {"of_the_highest_filled_level": "In with 4 O has 21% (and gains 0.69 e), Ga with 3 O has 17% (and gains 0.48 e)", "closest_of_those_metals": "In–Ga at 2.71 Å, against 3.33 in the perfect film"}, "metals_about_the_emptied_site": "In2Ga"}, "end_over_the_start_eV": {"r²SCAN": 0.29, "HSE06": 0.24, "DD-PBE0": 0.21, "HISS": 0.04, "HSE06, relaxed": 0.25}, "barrier_eV": {"r²SCAN": 1.26, "HSE06": 1.47, "DD-PBE0": 1.57, "HISS": 1.74, "HSE06, relaxed": 1.49}, "barrier's_range_across_methods": {"eV": 0.49, "percent_of_their_mean": 32}, "zero-point_change_eV": -0.02, "rates": {"100 °C": {"prefactor_THz": 27.0, "log10_of_the_rate_per_second": {"DD-PBE0": -7.8}}, "250 °C": {"prefactor_THz": 27.0, "log10_of_the_rate_per_second": {"DD-PBE0": -1.7}}, "400 °C": {"prefactor_THz": 27.0, "log10_of_the_rate_per_second": {"DD-PBE0": 1.7}}}, "notes": ["At the saddle, in r²SCAN, HSE06, HISS and relaxed HSE06, the highest filled level lies over the conduction edge or within 0.3 eV of it, so in a larger cell the band may take its electrons."]}]}], "note_on_the_runs": "A run of rough relaxations has up to four, with the time of all and the steps of the longest.", "run_times": ["rough r²SCAN relaxations of a search, in our DFT code, 10 runs (167 atoms): 45 to 477 s each on 8 vCPUs (AMD EPYC).", "rough r²SCAN bands, with their saddles and descents, in our DFT code, 47 runs (167 atoms): 144 to 2,375 s each on 8 vCPUs (AMD EPYC, Intel Xeon).", "r²SCAN saddle search and single point, in our DFT code, 5 runs (167 atoms): 233 to 445 s each on 8 vCPUs (AMD EPYC).", "single points in HSE06, DD-PBE0, HISS, with the search for lower states, in our DFT code, 8 runs (167 atoms): 37 to 120 s each on one H200.", "HSE06 saddle search and single point, in our DFT code, 3 runs (167 atoms): 25 to 30 s each on one H200.", "r²SCAN relaxation and single point, in our DFT code, 4 runs (167 atoms): 249 to 289 s each on 8 vCPUs (AMD EPYC, Intel Xeon).", "HSE06 relaxation and single point, in our DFT code, 4 runs (167 atoms): 20 to 32 s each on one H200.", "the whole cell's rough r²SCAN force constants, by finite differences, in our DFT code, 6 runs (167 atoms): 156 to 199 s each on one H200.", "HSE06 saddle search and single point, in our DFT code (167 atoms): 32 s on one H100."]}